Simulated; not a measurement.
{"material": "amorphous Ge₂₄Si₁₀Te₆₆", "family": "chalcogenide glasses", "design": {"Ge": 24, "As": 0, "Sb": 0, "Si": 10, "Ga": 0, "chalcogens": {"Te": 100}}, "nominal_atomic_percent": {"Ge": 24, "Si": 10, "Te": 66.0}, "method": "One small cell of this glass, which a learned potential quenched from the melt. r²SCAN-D3 in the DFT code relaxed the atoms without spin, in a cell whose volume the potential had set, and HSE06 was run on the result. A gap lies between a cell's highest filled and lowest empty levels at Γ. The gap without tail states leaves about four orbitals per hundred atoms out of each band. The formation energy is from the elements' crystals, with no correction. The quench is many orders of magnitude faster than any real melt's, and the glass has no hydrogen or pores, so a deposited film may be denser or lighter. This composition may crystallise or unmix when it is really melted. In tests r²SCAN-D3 lowered the potential's resting cells by 20 to 75 meV/atom, so the potential's structures are approximate.", "check_against_measurements": "None of these values has been checked against measurements.", "atoms_in_the_cell": {"Ge": 19, "Si": 8, "Te": 52}, "shows_crystalline_order": false, "formation_energy_ev_per_atom": 0.03, "r2scan_gap_ev": 0.369, "r2scan_gap_without_tail_states_ev": 0.957, "hse06_gap_ev": 0.645, "hse06_gap_without_tail_states_ev": 1.293, "relaxation": {"converged": true, "steps": 9, "energy_change_ev": -2.006, "largest_force_left_ev_per_angstrom": 0.038}, "structure_from_the_learned_potential": {"cubic_cell_side_angstrom": 14.001, "positions_angstrom": {"Ge": [[2.21, 1.331, 0.795], [9.699, 9.125, 2.073], [9.069, 2.743, 1.412], [13.053, 9.755, 3.233], [1.403, 11.365, 10.648], [1.269, 8.615, 2.139], [0.613, 4.256, 9.198], [8.392, 5.149, 1.632], [11.565, 10.41, 11.23], [1.681, 9.274, 5.81], [6.517, 7.898, 13.143], [13.358, 10.914, 13.926], [0.108, 1.758, 4.554], [11.719, 1.751, 8.07], [7.427, 13.64, 4.025], [7.092, 10.797, 6.537], [13.359, 8.102, 8.84], [9.032, 3.156, 5.361], [12.66, 2.679, 0.901]], "Si": [[7.068, 7.155, 9.363], [7.156, 1.394, 1.107], [8.474, 13.604, 7.689], [8.848, 8.175, 12.643], [4.243, 4.531, 8.988], [2.962, 2.669, 6.251], [4.099, 13.442, 12.792], [1.332, 5.206, 1.001]], "Te": [[10.016, 0.35, 9.519], [6.702, 4.623, 9.508], [12.551, 0.208, 6.137], [13.865, 0.47, 1.682], [7.899, 13.033, 1.353], [10.589, 2.117, 13.439], [10.184, 6.858, 0.441], [0.026, 6.039, 2.979], [5.764, 9.804, 0.769], [10.765, 4.003, 7.138], [13.935, 4.176, 13.204], [7.342, 8.105, 6.992], [1.641, 11.124, 1.141], [0.755, 3.886, 6.387], [9.219, 10.665, 12.421], [1.368, 8.708, 10.385], [5.456, 11.871, 4.765], [3.658, 11.088, 12.091], [2.627, 5.019, 10.822], [6.173, 2.422, 13.025], [5.819, 1.841, 3.174], [3.203, 8.402, 3.913], [7.266, 1.589, 6.666], [7.121, 8.813, 2.961], [2.557, 0.609, 4.926], [9.433, 11.99, 5.938], [3.081, 3.596, 1.807], [2.162, 12.365, 8.341], [11.57, 11.482, 1.79], [3.367, 9.96, 7.708], [13.952, 7.409, 6.418], [13.126, 12.565, 11.797], [2.329, 7.279, 0.047], [3.784, 2.054, 8.541], [4.706, 4.251, 5.296], [3.882, 6.211, 7.116], [9.388, 7.14, 10.418], [11.605, 10.018, 8.655], [10.087, 1.497, 3.557], [6.106, 5.608, 0.352], [6.72, 12.115, 8.772], [6.281, 0.002, 11.66], [2.277, 1.054, 12.174], [12.05, 3.932, 3.152], [0.188, 11.258, 5.069], [12.813, 8.605, 12.751], [11.059, 8.344, 4.209], [8.164, 5.419, 4.238], [5.314, 8.241, 10.799], [4.031, 13.482, 1.358], [13.605, 1.93, 9.892], [12.598, 5.816, 9.846]]}}, "structure_relaxed_by_dft": {"cubic_cell_side_angstrom": 14.001, "positions_angstrom": {"Ge": [[2.164, 1.406, 0.775], [9.742, 8.97, 2.177], [8.986, 2.594, 1.374], [12.992, 9.821, 3.498], [1.136, 11.372, 10.419], [1.252, 8.935, 2.277], [0.688, 4.241, 8.946], [8.481, 4.971, 1.767], [11.466, 10.042, 11.439], [1.726, 9.653, 5.946], [6.595, 7.599, 13.512], [13.369, 10.73, 0.087], [0.229, 1.728, 4.494], [11.783, 1.837, 7.918], [7.502, 13.55, 3.892], [7.282, 10.779, 6.604], [13.446, 8.052, 8.867], [9.116, 2.914, 5.312], [12.606, 2.814, 0.863]], "Si": [[7.086, 7.215, 9.586], [6.98, 1.442, 0.992], [8.754, 13.47, 7.612], [8.893, 7.847, 12.873], [4.299, 4.623, 8.748], [3.064, 2.622, 6.108], [3.893, 13.671, 12.464], [1.29, 5.288, 1.006]], "Te": [[10.299, 0.277, 9.404], [6.749, 4.721, 9.218], [12.355, 0.331, 5.884], [13.828, 0.585, 1.674], [7.54, 13.024, 0.98], [10.585, 2.184, 13.387], [10.295, 6.573, 0.607], [13.632, 6.308, 2.592], [6.084, 9.564, 1.152], [10.722, 4.058, 7.029], [13.903, 4.253, 13.164], [6.834, 8.195, 7.187], [1.73, 11.215, 0.999], [0.81, 3.881, 6.247], [9.188, 10.368, 12.71], [1.436, 8.758, 10.355], [5.652, 11.733, 4.826], [3.498, 11.367, 11.577], [2.576, 5.304, 10.486], [6.16, 2.623, 12.885], [5.868, 1.724, 3.235], [3.171, 8.72, 4.014], [7.387, 1.364, 6.604], [7.355, 8.379, 3.304], [2.571, 0.398, 5.071], [9.682, 11.733, 5.981], [2.869, 3.578, 2.026], [1.547, 12.874, 8.2], [11.7, 11.519, 1.946], [3.302, 10.895, 7.61], [0.286, 7.55, 6.506], [12.946, 12.259, 11.961], [2.413, 7.408, 0.319], [3.86, 2.148, 8.445], [4.865, 4.188, 5.126], [3.73, 6.064, 6.792], [9.383, 6.836, 10.64], [11.566, 9.843, 8.826], [10.212, 1.451, 3.372], [6.047, 5.4, 0.83], [7.049, 12.088, 8.845], [6.085, 0.268, 11.433], [2.143, 1.463, 12.171], [12.013, 4.047, 3.104], [13.997, 11.44, 5.254], [12.74, 8.374, 13.027], [11.132, 8.189, 4.336], [8.234, 5.243, 4.37], [5.412, 8.162, 11.241], [4.06, 13.61, 1.029], [13.659, 1.936, 9.721], [12.611, 5.683, 9.639]]}}, "run_times": ["a learned potential's quench at 0.5 K/ps in LAMMPS, 4 melts to a run, 4 runs (400 atoms): 3,980 to 5,768 s each on 4 vCPUs (AMD EPYC, Intel Xeon).", "a learned potential's quench of 6 small cells in LAMMPS (80 atoms): 169 s on 4 vCPUs (AMD EPYC).", "r²SCAN-D3 relaxation, 6 runs (79 to 80 atoms): 92 to 521 s each on 16 vCPUs (AMD EPYC, Intel Xeon).", "r²SCAN-D3 single point, 6 runs (79 to 80 atoms): 9 to 27 s each on 16 vCPUs (AMD EPYC, Intel Xeon).", "HSE06 single point, 6 runs (79 to 80 atoms): 30 to 50 s each on 16 vCPUs (AMD EPYC, Intel Xeon)."]}